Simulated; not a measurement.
{"material": "Fm-3m MgS(100) on R-3m Sr₃P₂O₈(01-12)", "family": "junctions of semiconductors and insulators", "design": {"substrate": "Sr3P2O8", "film": "MgS", "fit": 1}, "method": "One abrupt interface between two stoichiometric slabs in vacuum, at 0 K, with the film strained to the substrate. Indices are on the axes of each space group's standard setting. Each crystal was relaxed beforehand in r²SCAN+rVV10 in VASP. The learned potential PET-MAD ranked its faces and endings, and with D3 chose the arrangement, and but for magnetic metals and some other magnets set the film's thinning and inner displacements and each slab's far face, which DFT holds as they are. r²SCAN+rVV10 in our DFT code (PAW, 480 eV, dipole correction) relaxed up to 6 Å on each side of the interface, and the same atoms of each slab alone, for up to three pairs of endings. The values are those of the pair with the highest work of separation less the cost of its two cuts, which is the potential's less what the bare slabs gain in DFT. Band edges are those of the unstrained bulk crystals in HSE06, plus any spin–orbit shift from r²SCAN in VASP, lined up by the atoms' potentials in each slab's middle, and followed to the interface along any field there.", "check_against_measurements": {"summary": "The valence offsets were compared with published measurements on 103 pairs, whatever face was measured, and the conduction offsets on 40, many of them derived from measured gaps. They were 0.91 and 0.93 eV off (root mean square). Half of the valence offsets were within 0.38 eV, but 19 missed by over 1 eV, and the worst by 3.9 eV. Sorted afterwards, those with a face that is said to be made neutral by a partly filled plane, or with a warning of a field, did no better than predicting no change, and those with a gap of over 6 eV were about 1.2 eV off. The work and the dipole are unchecked. About a fifth of the library was added after this comparison: most of its magnets, ordered alloys and semimetals, every crystal of over 24 atoms, and those with Pr, Nd or a noble gas.", "properties": {"valence offset": {"bar": "missed, with a mean error in a change of 0.92 eV, against a bar of 0.35 and 1.76 for predicting no change", "least_change_taken_as_resolved": "0.95 eV"}, "conduction offset": {"bar": "missed, with a mean error in a change of 0.70 eV, against a bar of 0.35 and 1.42 for predicting no change", "least_change_taken_as_resolved": "0.95 eV"}}}, "known_limit": "Our DFT code often warns that a k-mesh, which is shifted off Γ, lacks the crystal's symmetry. For 107 bulk crystals with that warning, the HSE06 gaps were within 0.1 eV of VASP's. Its effect on the slabs is untested.", "warnings": ["Nothing tests how far the two crystals would react in time, or whether this interface could be grown. Other faces, endings or oxygen contents can give very different values."], "substrate": {"formula": "Sr3P2O8", "space_group": "R-3m", "lattice_lengths_A": [5.363, 5.363, 19.742], "face": "(01-12)", "cells_in_the_ending": 1, "outer_planes_before_relaxing": "SrO, O at 0.4 Å, P at 1.1 Å, SrO₄ at 1.9 Å", "on_the_relaxed_bare_face": "each element's outermost atom lies at a depth of 0.0 Å for O, 0.5 Å for Sr and 1.1 Å for P", "hse06_gap_eV": 7.53, "r2scan_rvv10_gap_without_spin_orbit_coupling_eV": 6.48, "spin_orbit_coupling_included": true, "bare_ionisation_energy_eV": 7.07, "bare_electron_affinity_eV": -0.47}, "film": {"formula": "MgS", "space_group": "Fm-3m", "lattice_lengths_A": [5.18, 5.18, 5.18], "face": "(100)", "cells_in_the_ending": 1, "outer_planes_before_relaxing": "MgS, MgS at 2.6 Å", "on_the_relaxed_bare_face": "each element's outermost atom lies at a depth of 0.0 Å for S and 0.2 Å for Mg", "note": "The lattice lengths are the unstrained crystal's, and the bare levels the strained film's.", "hse06_gap_eV": 3.83, "r2scan_rvv10_gap_without_spin_orbit_coupling_eV": 3.46, "spin_orbit_coupling_included": false, "bare_ionisation_energy_eV": 6.01, "bare_electron_affinity_eV": 2.17}, "fit": "6 cells of MgS(100) on 2 of Sr₃P₂O₈(01-12), with [011] along [01-1-1], in 78.0 Å² and 214 atoms; the film is strained by −0.7% and −2.4% in the plane and +1.2% along its normal", "values": {"valence_offset_eV": 2.75, "conduction_offset_eV": -0.95, "work_of_separation_J_per_m2": 0.83, "shortest_distance_across_A": 2.07, "interface_dipole_eV": 1.69, "alignment": "straddling (type I), with the lower conduction edge in MgS and the higher valence edge in MgS"}, "standard_errors": {}, "definitions": {"valence_offset_eV": "The film's valence edge less the substrate's.", "conduction_offset_eV": "The film's conduction edge less the substrate's.", "work_of_separation_J_per_m2": "The energy to part the interface into two relaxed slabs, with the film still strained.", "shortest_distance_across_A": "The shortest distance between an atom of the substrate and one of the film.", "interface_dipole_eV": "How far joining raises the film's levels against the substrate's, from where a common vacuum level puts them."}, "search": ["the learned potential PET-MAD, with D3's dispersion, relaxed 32 placings, and has a work of separation of 0.91 J/m² for this one", "Sr₃P₂O₈ ends, before relaxing and in one cell of its face, in SrO, O at 0.4 Å, P at 1.1 Å, SrO₄ at 1.9 Å", "MgS ends, before relaxing and in one cell of its face, in MgS, MgS at 2.6 Å"], "other_endings": [], "bonding": "shortest distance across 2.07 Å (Mg–O, the film's atom first); contacts within 1.17 times their covalent radii and 0.7 Å of both atoms' shortest: Mg–O 5.1 per nm² at 2.07–2.12 Å, S–Sr 5.1 per nm² at 2.87–3.34 Å, Mg–Sr 1.3 per nm² at 3.02 Å", "structure": {"cell_A": [[0.0, 7.273, 0.0], [-10.727, 0.0, 0.0], [0.0, 0.0, 51.84]], "symbols": "O Sr O P O O Sr O O P O Sr O O Sr O P O O Sr O O P O Sr O O Sr O P O O Sr O O P O Sr O O Sr O P O O Sr O O P O Sr O O Sr O P O O Sr O O P O Sr O O Sr O P O O Sr O O P O Sr O O Sr O P O O Sr O O P O Sr O O Sr O P O O Sr O O P O Sr O O Sr O P O O Sr O O P O Sr O O Sr O P O O Sr O O P O Sr O Mg S Mg S Mg S Mg S Mg S Mg S Mg S Mg S Mg S Mg S Mg S Mg S Mg S Mg S Mg S Mg S Mg S Mg S Mg S Mg S Mg S Mg S Mg S Mg S Mg S Mg S Mg S Mg S Mg S Mg S Mg S Mg S Mg S Mg S Mg S Mg S Mg S Mg S Mg S Mg S Mg S Mg S", "substrate_atoms": 130, "positions_from_the_learned_potential_A": [[-2.68, 3.68, 6.56], [-5.36, 3.05, 7.04], [-2.67, 6.2, 7.16], [-2.68, 4.77, 7.65], [-1.38, 1.55, 8.49], [-3.99, 1.55, 8.49], [-5.36, 6.7, 8.67], [-3.95, 4.54, 8.56], [-1.41, 4.54, 8.56], [-2.68, 1.38, 9.3], [-2.68, 7.27, 9.98], [-5.36, 2.97, 10.34], [-2.68, 2.47, 10.42], [-5.36, 5.54, 10.88], [-2.68, 5.03, 10.95], [-5.36, 0.75, 11.31], [-5.36, 6.64, 11.97], [-4.11, 3.48, 12.66], [-1.26, 3.48, 12.66], [-2.68, 1.34, 12.75], [-1.26, 6.48, 12.85], [-4.11, 6.48, 12.85], [-0.0, 3.31, 13.54], [-0.0, 1.93, 14.19], [-2.68, 4.93, 14.49], [-5.36, 4.4, 14.63], [-2.68, 0.25, 15.08], [-5.36, 7.0, 15.23], [-2.68, 2.73, 15.52], [-2.68, 1.35, 16.17], [-1.42, 5.45, 16.86], [-3.94, 5.45, 16.86], [-5.36, 3.32, 16.96], [-3.94, 1.18, 17.05], [-1.42, 1.18, 17.05], [-2.68, 5.29, 17.74], [-2.68, 3.9, 18.39], [-5.36, 6.91, 18.69], [-2.68, 6.38, 18.83], [-5.36, 2.23, 19.29], [-2.68, 1.7, 19.43], [-5.36, 4.71, 19.72], [-5.36, 3.33, 20.38], [-4.11, 0.16, 21.06], [-1.26, 0.16, 21.06], [-2.68, 5.3, 21.16], [-1.26, 3.16, 21.26], [-4.11, 3.16, 21.26], [-10.73, 0.02, 21.94], [-10.73, 5.93, 22.64], [-2.72, 1.59, 22.93], [-5.36, 1.05, 23.05], [-2.61, 4.17, 23.47], [-5.36, 3.68, 23.57], [-2.54, 6.66, 23.97], [-2.64, 5.25, 24.6], [-1.46, 1.86, 25.74], [-3.91, 2.08, 25.22], [-5.36, 7.23, 25.41], [-3.98, 5.12, 25.33], [-1.37, 5.01, 25.45], [-2.88, 1.86, 26.37], [-3.25, 0.5, 27.02], [-5.36, 3.73, 26.82], [-3.02, 3.04, 27.35], [-8.04, 3.68, 6.56], [-0.0, 3.05, 7.04], [-8.04, 6.2, 7.16], [-8.04, 4.77, 7.65], [-6.74, 1.55, 8.49], [-9.35, 1.55, 8.49], [-10.72, 6.7, 8.67], [-9.32, 4.54, 8.56], [-6.77, 4.54, 8.56], [-8.05, 1.38, 9.3], [-8.04, 7.27, 9.98], [-10.73, 2.97, 10.34], [-8.05, 2.47, 10.42], [-0.0, 5.54, 10.88], [-8.04, 5.03, 10.95], [-10.73, 0.75, 11.31], [-10.73, 6.64, 11.97], [-9.47, 3.48, 12.66], [-6.62, 3.48, 12.66], [-8.04, 1.34, 12.75], [-6.62, 6.48, 12.85], [-9.47, 6.48, 12.85], [-5.36, 3.31, 13.54], [-5.36, 1.93, 14.19], [-8.04, 4.93, 14.49], [-10.73, 4.4, 14.63], [-8.04, 0.25, 15.08], [-10.73, 7.0, 15.23], [-8.04, 2.73, 15.52], [-8.04, 1.35, 16.17], [-6.79, 5.45, 16.86], [-9.3, 5.45, 16.86], [-10.73, 3.32, 16.96], [-9.3, 1.18, 17.05], [-6.79, 1.18, 17.05], [-8.04, 5.29, 17.74], [-8.04, 3.9, 18.39], [-10.73, 6.91, 18.69], [-8.04, 6.38, 18.83], [-10.73, 2.23, 19.29], [-8.04, 1.7, 19.43], [-10.73, 4.71, 19.72], [-10.73, 3.33, 20.38], [-9.47, 0.16, 21.06], [-6.62, 0.16, 21.06], [-8.04, 5.3, 21.16], [-6.62, 3.16, 21.26], [-9.47, 3.16, 21.26], [-5.36, 7.25, 21.94], [-5.36, 5.86, 22.56], [-8.0, 1.59, 22.93], [-0.0, 1.13, 23.04], [-8.11, 4.16, 23.48], [-0.0, 3.7, 23.54], [-8.19, 6.66, 23.97], [-8.09, 5.25, 24.6], [-6.81, 2.08, 25.22], [-9.26, 1.85, 25.77], [-10.73, 7.13, 25.17], [-9.35, 5.01, 25.46], [-6.75, 5.12, 25.33], [-7.83, 1.85, 26.38], [-7.45, 0.5, 27.02], [-0.0, 3.6, 26.99], [-7.69, 3.03, 27.36], [-3.56, 3.48, 45.09], [-5.34, 1.66, 45.28], [-5.34, 1.66, 42.65], [-3.56, 7.11, 42.57], [-7.13, 7.12, 39.98], [-5.34, 1.66, 39.98], [-5.34, 1.66, 37.36], [-7.13, 3.48, 37.36], [-7.13, 7.12, 34.74], [-5.34, 1.66, 34.74], [-5.34, 1.65, 31.95], [-7.11, 7.11, 32.08], [-7.21, 7.23, 29.0], [-5.35, 1.75, 29.34], [-10.71, 3.48, 45.09], [-1.77, 1.66, 45.28], [-1.77, 1.66, 42.65], [-10.71, 7.11, 42.57], [-3.56, 7.12, 39.98], [-1.77, 1.66, 39.98], [-1.77, 1.66, 37.36], [-3.56, 3.48, 37.36], [-3.56, 7.12, 34.74], [-1.77, 1.66, 34.74], [-1.81, 1.62, 32.13], [-3.57, 7.11, 32.08], [-3.48, 7.23, 28.99], [-1.62, 1.62, 29.61], [-7.13, 3.48, 45.09], [-8.92, 1.66, 45.28], [-8.92, 1.66, 42.65], [-7.13, 7.11, 42.57], [-10.71, 7.12, 39.98], [-8.92, 1.66, 39.98], [-8.92, 1.66, 37.36], [-10.71, 3.48, 37.36], [-10.71, 7.12, 34.74], [-8.92, 1.66, 34.74], [-8.88, 1.62, 32.14], [-10.71, 7.07, 32.23], [-10.71, 7.05, 29.78], [-9.07, 1.62, 29.62], [-3.56, 7.11, 45.09], [-5.34, 5.29, 45.28], [-5.34, 5.3, 42.65], [-3.56, 3.48, 42.57], [-7.13, 3.48, 39.98], [-5.34, 5.3, 39.98], [-5.34, 5.3, 37.36], [-7.13, 7.12, 37.36], [-7.13, 3.48, 34.74], [-5.34, 5.3, 34.74], [-5.34, 5.33, 31.94], [-7.12, 3.49, 32.05], [-7.33, 3.39, 29.39], [-5.34, 5.4, 29.17], [-10.71, 7.11, 45.09], [-1.77, 5.29, 45.28], [-1.77, 5.3, 42.65], [-10.71, 3.48, 42.57], [-3.56, 3.48, 39.98], [-1.77, 5.3, 39.98], [-1.77, 5.3, 37.36], [-3.56, 7.12, 37.36], [-3.56, 3.48, 34.74], [-1.77, 5.3, 34.74], [-1.84, 5.32, 32.1], [-3.57, 3.49, 32.05], [-3.37, 3.39, 29.39], [-1.68, 5.26, 29.37], [-7.13, 7.11, 45.09], [-8.92, 5.29, 45.28], [-8.92, 5.3, 42.65], [-7.13, 3.48, 42.57], [-10.71, 3.48, 39.98], [-8.92, 5.3, 39.98], [-8.92, 5.3, 37.36], [-10.71, 7.12, 37.36], [-10.71, 3.48, 34.74], [-8.92, 5.3, 34.74], [-8.85, 5.32, 32.1], [-10.71, 3.5, 32.32], [-10.71, 3.47, 30.03], [-9.0, 5.26, 29.37]], "relaxed_positions_A": [[-2.68, 3.68, 6.56], [-5.36, 3.05, 7.04], [-2.67, 6.2, 7.16], [-2.68, 4.77, 7.65], [-1.38, 1.55, 8.49], [-3.99, 1.55, 8.49], [-5.36, 6.7, 8.67], [-3.95, 4.54, 8.56], [-1.41, 4.54, 8.56], [-2.68, 1.38, 9.3], [-2.68, 7.27, 9.98], [-5.36, 2.97, 10.34], [-2.68, 2.47, 10.42], [-5.36, 5.54, 10.88], [-2.68, 5.03, 10.95], [-5.36, 0.75, 11.31], [-5.36, 6.64, 11.97], [-4.11, 3.48, 12.66], [-1.26, 3.48, 12.66], [-2.68, 1.34, 12.75], [-1.26, 6.48, 12.85], [-4.11, 6.48, 12.85], [0.0, 3.31, 13.54], [0.0, 1.93, 14.19], [-2.68, 4.93, 14.49], [-5.36, 4.4, 14.63], [-2.68, 0.25, 15.08], [-5.36, 7.0, 15.23], [-2.68, 2.73, 15.52], [-2.68, 1.35, 16.17], [-1.42, 5.45, 16.86], [-3.94, 5.45, 16.86], [-5.36, 3.32, 16.96], [-3.94, 1.18, 17.05], [-1.42, 1.18, 17.05], [-2.68, 5.29, 17.74], [-2.68, 3.9, 18.39], [-5.36, 6.91, 18.69], [-2.68, 6.38, 18.83], [-5.36, 2.23, 19.29], [-2.68, 1.7, 19.43], [-5.36, 4.71, 19.72], [-5.36, 3.33, 20.38], [-4.11, 0.16, 21.06], [-1.26, 0.16, 21.06], [-2.68, 5.3, 21.16], [-1.26, 3.16, 21.26], [-4.11, 3.16, 21.26], [-10.73, 0.01, 21.94], [-10.73, 5.91, 22.62], [-2.72, 1.58, 22.95], [-5.36, 1.03, 23.06], [-2.62, 4.16, 23.47], [-5.36, 3.67, 23.58], [-2.54, 6.65, 23.96], [-2.64, 5.25, 24.59], [-1.46, 1.87, 25.72], [-3.92, 2.09, 25.21], [-5.36, 7.23, 25.43], [-3.98, 5.12, 25.32], [-1.38, 5.01, 25.44], [-2.88, 1.87, 26.36], [-3.24, 0.51, 27.0], [-5.36, 3.73, 26.83], [-3.01, 3.04, 27.34], [-8.04, 3.68, 6.56], [-0.0, 3.05, 7.04], [-8.04, 6.2, 7.16], [-8.04, 4.77, 7.65], [-6.74, 1.55, 8.49], [-9.35, 1.55, 8.49], [-10.72, 6.7, 8.67], [-9.32, 4.54, 8.56], [-6.77, 4.54, 8.56], [-8.05, 1.38, 9.3], [-8.04, 7.27, 9.98], [-10.73, 2.97, 10.34], [-8.05, 2.47, 10.42], [-0.0, 5.54, 10.88], [-8.04, 5.03, 10.95], [-10.73, 0.75, 11.31], [-10.73, 6.64, 11.97], [-9.47, 3.48, 12.66], [-6.62, 3.48, 12.66], [-8.04, 1.34, 12.75], [-6.62, 6.48, 12.85], [-9.47, 6.48, 12.85], [-5.36, 3.31, 13.54], [-5.36, 1.93, 14.19], [-8.04, 4.93, 14.49], [-10.73, 4.4, 14.63], [-8.04, 0.25, 15.08], [-10.73, 7.0, 15.23], [-8.04, 2.73, 15.52], [-8.04, 1.35, 16.17], [-6.79, 5.45, 16.86], [-9.3, 5.45, 16.86], [-10.73, 3.32, 16.96], [-9.3, 1.18, 17.05], [-6.79, 1.18, 17.05], [-8.04, 5.29, 17.74], [-8.04, 3.9, 18.39], [-10.73, 6.91, 18.69], [-8.04, 6.38, 18.83], [-10.73, 2.23, 19.29], [-8.04, 1.7, 19.43], [-10.73, 4.71, 19.72], [-10.73, 3.33, 20.38], [-9.47, 0.16, 21.06], [-6.62, 0.16, 21.06], [-8.04, 5.3, 21.16], [-6.62, 3.16, 21.26], [-9.47, 3.16, 21.26], [-5.36, 7.24, 21.94], [-5.36, 5.84, 22.54], [-8.0, 1.58, 22.95], [0.0, 1.12, 23.05], [-8.11, 4.16, 23.47], [-0.0, 3.69, 23.56], [-8.18, 6.65, 23.96], [-8.09, 5.25, 24.59], [-6.81, 2.09, 25.21], [-9.26, 1.86, 25.74], [-10.72, 7.13, 25.21], [-9.35, 5.01, 25.45], [-6.75, 5.12, 25.32], [-7.84, 1.86, 26.37], [-7.46, 0.51, 27.0], [-0.01, 3.6, 27.01], [-7.7, 3.04, 27.35], [-3.56, 3.48, 45.12], [-5.35, 1.66, 45.31], [-5.35, 1.67, 42.68], [-3.56, 7.12, 42.59], [-7.14, 7.12, 40.01], [-5.35, 1.67, 40.01], [-5.35, 1.67, 37.39], [-7.14, 3.49, 37.39], [-7.14, 7.12, 34.76], [-5.35, 1.67, 34.76], [-5.35, 1.66, 31.98], [-7.12, 7.12, 32.07], [-7.22, 7.24, 28.98], [-5.35, 1.77, 29.32], [-10.71, 3.48, 45.12], [-1.77, 1.66, 45.31], [-1.77, 1.67, 42.68], [-10.71, 7.12, 42.59], [-3.56, 7.12, 40.01], [-1.77, 1.67, 40.01], [-1.77, 1.67, 37.39], [-3.56, 3.49, 37.39], [-3.56, 7.12, 34.76], [-1.77, 1.67, 34.76], [-1.81, 1.63, 32.16], [-3.58, 7.12, 32.07], [-3.48, 7.24, 28.98], [-1.62, 1.63, 29.59], [-7.14, 3.48, 45.12], [-8.92, 1.66, 45.31], [-8.92, 1.67, 42.68], [-7.14, 7.12, 42.59], [-10.71, 7.12, 40.01], [-8.92, 1.67, 40.01], [-8.92, 1.67, 37.39], [-10.71, 3.49, 37.39], [-10.71, 7.12, 34.76], [-8.92, 1.67, 34.76], [-8.88, 1.63, 32.16], [-10.71, 7.08, 32.24], [-10.71, 7.06, 29.8], [-9.07, 1.63, 29.6], [-3.56, 7.12, 45.12], [-5.35, 5.3, 45.31], [-5.35, 5.3, 42.68], [-3.56, 3.48, 42.59], [-7.14, 3.49, 40.01], [-5.35, 5.31, 40.01], [-5.35, 5.31, 37.39], [-7.14, 7.12, 37.39], [-7.14, 3.49, 34.76], [-5.35, 5.31, 34.76], [-5.35, 5.34, 32.0], [-7.13, 3.51, 32.04], [-7.33, 3.4, 29.4], [-5.35, 5.42, 29.15], [-10.71, 7.12, 45.12], [-1.77, 5.3, 45.31], [-1.77, 5.3, 42.68], [-10.71, 3.48, 42.59], [-3.56, 3.49, 40.01], [-1.77, 5.31, 40.01], [-1.77, 5.31, 37.39], [-3.56, 7.12, 37.39], [-3.56, 3.49, 34.76], [-1.77, 5.31, 34.76], [-1.84, 5.33, 32.14], [-3.57, 3.51, 32.04], [-3.37, 3.4, 29.4], [-1.68, 5.27, 29.34], [-7.14, 7.12, 45.12], [-8.92, 5.3, 45.31], [-8.92, 5.3, 42.68], [-7.14, 3.48, 42.59], [-10.71, 3.49, 40.01], [-8.92, 5.31, 40.01], [-8.92, 5.31, 37.39], [-10.71, 7.12, 37.39], [-10.71, 3.49, 34.76], [-8.92, 5.31, 34.76], [-8.86, 5.33, 32.14], [-10.71, 3.51, 32.33], [-10.71, 3.49, 30.03], [-9.02, 5.27, 29.34]], "largest_force_eV_per_A": 0.042}, "run_times": ["structure search with the learned potential PET-MAD and D3 (214 atoms): 636 s on 16 vCPUs (AMD EPYC).", "r²SCAN+rVV10 potentials and edges of a bulk crystal in our DFT code, 2 runs (2 to 13 atoms): 3 to 6 s each on 16 vCPUs (AMD EPYC).", "HSE06 band edges of a bulk crystal in our DFT code, 2 runs (2 to 13 atoms): 4 to 11 s each on 16 vCPUs (AMD EPYC).", "r²SCAN+rVV10 relaxation of a slab in our DFT code, 3 runs (84 to 214 atoms): 40 to 720 s each on 16 vCPUs (AMD EPYC).", "r²SCAN+rVV10 single point of a slab in our DFT code, 3 runs (84 to 214 atoms): 30 to 230 s each on 16 vCPUs (AMD EPYC)."]}